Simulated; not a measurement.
{"series": "Ordered monolayers: R = undec-10-enyl; bare rutile TiO₂(110); 2.61 molecules per nm²", "what_changes": "the head", "about": "These values are gathered from the members' own records, and the series may have further members that aren't given here. A pair of members is compared in the methods that have both. The methods disagree on it if two put it in opposite orders, each by more than any stated margin, and it's otherwise too close to tell if one is within that margin. Signs are counted likewise. A percentage is null where the mean size is within the margin. Agreement between methods doesn't show that they're right.", "quantities": [{"quantity": "the energy of the equation, per molecule, in eV", "methods_and_checks": ["Plane-wave PAW DFT in VASP 6.6.1, at 0 K with no vibrations. rev-vdW-DF2 relaxed the structures, and r²SCAN+rVV10, optB88-vdW and BEEF-vdW are single points on those. These calculations missed our marks against measured monolayers, as their changes of work function are off by 69 to 87%, mostly too negative, and their energies are unchecked. A second, harder search of 55 random layers found a packing over 0.1 eV lower for 3 of them, by up to 0.3 eV (16%). It moved their changes of work function, which depend strongly on the packing, by about 0.14 eV (12%) on average, and by up to 1.6 eV."], "members": [{"member": "R–COOH → RCOO* + H*", "rev-vdW-DF2": -2.46, "r²SCAN+rVV10": -2.72, "optB88-vdW": -2.92, "BEEF-vdW": -1.9}, {"member": "R–PO(OH)₂ → RPO₃H* + H*", "rev-vdW-DF2": -3.37, "r²SCAN+rVV10": -3.68, "optB88-vdW": -3.87, "BEEF-vdW": -2.6}, {"member": "R–SH → RS* + H*", "note": "Protons moved as it relaxed. In each cell the molecules have given none to the face, where by the equation they give 1. The values are of the relaxed structure.", "rev-vdW-DF2": -1.75, "r²SCAN+rVV10": -1.85, "optB88-vdW": -2.19, "BEEF-vdW": -1.25}], "agreement": {"margin": 0.1, "all methods": {"on_each_member's_sign": {"agree": 3, "disagree": 0}, "on_each_pair's_order": {"agree": 3, "disagree": 0}}, "r²SCAN+rVV10 against rev-vdW-DF2": {"on_each_member's_sign": {"agree": 3, "disagree": 0}, "on_each_pair's_order": {"agree": 3, "disagree": 0}, "mean_difference": -0.223, "mean_absolute_difference_as_percent_of_the_mean_size": 8.8, "mean_absolute_difference_in_changes_between_members_as_percent_of_their_mean_size": 13.0}, "optB88-vdW against rev-vdW-DF2": {"on_each_member's_sign": {"agree": 3, "disagree": 0}, "on_each_pair's_order": {"agree": 3, "disagree": 0}, "mean_difference": -0.467, "mean_absolute_difference_as_percent_of_the_mean_size": 18.5, "mean_absolute_difference_in_changes_between_members_as_percent_of_their_mean_size": 3.7}, "BEEF-vdW against rev-vdW-DF2": {"on_each_member's_sign": {"agree": 3, "disagree": 0}, "on_each_pair's_order": {"agree": 3, "disagree": 0}, "mean_difference": 0.61, "mean_absolute_difference_as_percent_of_the_mean_size": 24.1, "mean_absolute_difference_in_changes_between_members_as_percent_of_their_mean_size": 16.7}}}, {"quantity": "the change of work function, in eV", "methods_and_checks": ["Plane-wave PAW DFT in VASP 6.6.1, at 0 K with no vibrations. rev-vdW-DF2 relaxed the structures, and r²SCAN+rVV10, optB88-vdW and BEEF-vdW are single points on those. These calculations missed our marks against measured monolayers, as their changes of work function are off by 69 to 87%, mostly too negative, and their energies are unchecked. A second, harder search of 55 random layers found a packing over 0.1 eV lower for 3 of them, by up to 0.3 eV (16%). It moved their changes of work function, which depend strongly on the packing, by about 0.14 eV (12%) on average, and by up to 1.6 eV."], "members": [{"member": "R–COOH → RCOO* + H*", "rev-vdW-DF2": -1.41, "r²SCAN+rVV10": -1.45, "optB88-vdW": -1.4, "BEEF-vdW": -1.32}, {"member": "R–PO(OH)₂ → RPO₃H* + H*", "rev-vdW-DF2": -1.02, "r²SCAN+rVV10": -1.02, "optB88-vdW": -1.02, "BEEF-vdW": -0.95}, {"member": "R–SH → RS* + H*", "note": "Protons moved as it relaxed. In each cell the molecules have given none to the face, where by the equation they give 1. The values are of the relaxed structure.", "rev-vdW-DF2": -1.21, "r²SCAN+rVV10": -1.23, "optB88-vdW": -1.21, "BEEF-vdW": -1.18}], "agreement": {"margin": 0.3, "all methods": {"on_each_member's_sign": {"agree": 3, "disagree": 0}, "on_each_pair's_order": {"agree": 1, "disagree": 0, "too_close_to_tell": 2}}, "r²SCAN+rVV10 against rev-vdW-DF2": {"on_each_member's_sign": {"agree": 3, "disagree": 0}, "on_each_pair's_order": {"agree": 1, "disagree": 0, "too_close_to_tell": 2}, "mean_difference": -0.02, "mean_absolute_difference_as_percent_of_the_mean_size": 1.6, "mean_absolute_difference_in_changes_between_members_as_percent_of_their_mean_size": null}, "optB88-vdW against rev-vdW-DF2": {"on_each_member's_sign": {"agree": 3, "disagree": 0}, "on_each_pair's_order": {"agree": 1, "disagree": 0, "too_close_to_tell": 2}, "mean_difference": 0.00333, "mean_absolute_difference_as_percent_of_the_mean_size": 0.3, "mean_absolute_difference_in_changes_between_members_as_percent_of_their_mean_size": null}, "BEEF-vdW against rev-vdW-DF2": {"on_each_member's_sign": {"agree": 3, "disagree": 0}, "on_each_pair's_order": {"agree": 1, "disagree": 0, "too_close_to_tell": 2}, "mean_difference": 0.0633, "mean_absolute_difference_as_percent_of_the_mean_size": 5.2, "mean_absolute_difference_in_changes_between_members_as_percent_of_their_mean_size": null}}}]}